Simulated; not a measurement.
{"material": "Pmmn Cu₃Al(001) on P-3m1 Ge₂Sb₂Te₅(0001)", "family": "metals on semiconductors and insulators", "design": {"substrate": "Ge2Sb2Te5", "film": "Cu3Al", "fit": 1}, "method": "One abrupt interface between two stoichiometric slabs in vacuum, at 0 K, with the film strained to the substrate. Indices are on the axes of each space group's standard setting. Each crystal was relaxed beforehand in r²SCAN+rVV10 in VASP. The learned potential PET-MAD ranked its faces and endings, and with D3 chose the arrangement, and but for magnetic metals and some other magnets set the film's thinning and inner displacements and each slab's far face, which DFT holds as they are. r²SCAN+rVV10 in our DFT code (PAW, 480 eV, dipole correction) relaxed up to 6 Å on each side of the interface, and the same atoms of each slab alone, for up to three pairs of endings. The values are those of the pair with the highest work of separation less the cost of its two cuts, which is the potential's less what the bare slabs gain in DFT. Band edges are those of the unstrained bulk crystals in HSE06, plus any spin–orbit shift from r²SCAN in VASP, lined up by the atoms' potentials in each slab's middle, and followed to the interface along any field there.", "check_against_measurements": {"summary": "The barriers were compared with published measurements on 249 pairs, whatever face was measured and with a pair's two barriers related by its measured gap, and were 0.45 eV off for electrons and 0.53 for holes (root mean square), with the largest misses on wide gaps. Their differences between two substrates under one metal beat predicting none, though for electrons only narrowly without the gaps of over 5 eV, but those between two metals on one substrate didn't: they were 0.44 eV off against 0.38, though 70% of those measured at 0.2 eV or more had the right sign. The works were compared with those of 62 pairs, mostly from liquid drops on ceramics or glass and then raised by 28% (the median by which the solid metals' calculated surface energies exceed their liquids' measured surface tensions), and were 0.76 J/m² too high on average, most of all on nitrides, SiC and diamond, and their differences were worse than predicting none (1.04 against 0.54 J/m²). The dipole is unchecked. Where two metals' barriers were calculated to differ by 0.65 eV or more, the measured difference was typically a third of that, so a ranking of metals is the calculation's, and may not hold in real contacts. The 25 electron barriers that were calculated at 0.6 eV or less, with 1.5 eV or more for holes, were 0.5 eV too low on average. About a fifth of the library was added after this comparison: most of its magnets, ordered alloys and semimetals, every crystal of over 24 atoms, and those with Pr, Nd or a noble gas. Eleven electron barriers with those metals, seven of them Cr's, were then 0.77 eV off, or 0.43 without Cr on BN, which was 2.2 eV too low. Three more were stopped unfinished.", "properties": {"electron barrier": {"bar": "missed, with an error in a change of substrate of 0.63 eV, against a bar of 0.40 and 1.31 for predicting no change", "least_change_taken_as_resolved": "0.65 eV"}, "hole barrier": {"bar": "missed, with an error in a change of substrate of 0.80 eV, against a bar of 0.40 and 1.71 for predicting no change", "least_change_taken_as_resolved": "0.8 eV"}}, "failed": {"a barrier's change between two metals on one substrate": "an error of 0.44 eV, against a bar of 0.40 and 0.38 for predicting no change", "work of separation": "an error in a change of 1.04 J/m², against a bar of 0.45 and 0.54 for predicting no change"}}, "known_limit": "Against measurements of liquid metals on crystals with a gap, this method's works of separation did worse than predicting no change. They are those of ideal, clean faces, and can be many times the measured ones, above all on diamond, SiC and nitrides.", "warnings": ["Spin–orbit coupling may close or invert Ge₂Sb₂Te₅'s gap, which these edges don't allow for, so they may be out by a few tenths of an eV.", "Ge₂Sb₂Te₅ is a small ordered cell, which stands for a crystal whose mixed atoms are usually disordered. Its gap and band edges may differ from a random one's by a few tenths of an eV.", "Nothing tests how far the two crystals would react in time, or whether this interface could be grown. Other faces, endings or oxygen contents can give very different values."], "substrate": {"formula": "Ge2Sb2Te5", "space_group": "P-3m1", "lattice_lengths_A": [4.243, 4.243, 17.33], "face": "(0001)", "cells_in_the_ending": 1, "outer_planes_before_relaxing": "Te, Sb at 1.7 Å", "on_the_relaxed_bare_face": "each element's outermost atom lies at a depth of 0.0 Å for Te, 1.7 Å for Sb and 5.4 Å for Ge", "hse06_gap_eV": 0.33, "r2scan_rvv10_gap_without_spin_orbit_coupling_eV": 0.37, "spin_orbit_coupling_included": true, "bare_ionisation_energy_eV": 4.66, "bare_electron_affinity_eV": 4.33}, "film": {"formula": "Cu3Al", "space_group": "Pmmn", "lattice_lengths_A": [4.175, 5.096, 4.498], "face": "(001)", "cells_in_the_ending": 1, "outer_planes_before_relaxing": "Cu₂, CuAl at 0.8 Å, CuAl at 2.3 Å", "on_the_relaxed_bare_face": "each element's outermost atom lies at a depth of 0.0 Å for Cu and 0.6 Å for Al", "note": "The lattice lengths are the unstrained crystal's, and the bare levels the strained film's.", "bare_work_function_eV": 4.75}, "fit": "3 cells of Cu₃Al(001) on 4 of Ge₂Sb₂Te₅(0001), with [100] along [11-20], in 62.4 Å² and 144 atoms; the film is strained by +1.6% and −3.9% in the plane and +1.2% along its normal", "values": {"electron_barrier_eV": 0.03, "hole_barrier_eV": 0.3, "work_of_separation_J_per_m2": 0.85, "shortest_distance_across_A": 2.6, "interface_dipole_eV": 0.39}, "standard_errors": {}, "definitions": {"electron_barrier_eV": "The substrate's conduction edge less the Fermi level.", "hole_barrier_eV": "The Fermi level less the substrate's valence edge.", "work_of_separation_J_per_m2": "The energy to part the interface into two relaxed slabs, with the film still strained.", "shortest_distance_across_A": "The shortest distance between an atom of the substrate and one of the film.", "interface_dipole_eV": "How far joining raises the film's levels against the substrate's, from where a common vacuum level puts them."}, "search": ["the learned potential PET-MAD, with D3's dispersion, relaxed 32 placings of 2 pairs of endings, and has a work of separation of 1.22 J/m² for this one", "Ge₂Sb₂Te₅ ends, before relaxing and in one cell of its face, in Te, Sb at 1.7 Å", "Cu₃Al ends, before relaxing and in one cell of its face, in Cu₂, CuAl at 0.8 Å, CuAl at 2.3 Å"], "other_endings": ["in the same DFT with Cu₃Al ending in CuAl, Cu₂ at 0.8 Å, Cu₂ at 2.2 Å, which ranks 0.13 J/m² behind: electron barrier 0.00 eV, hole barrier 0.33 eV, dipole +0.18 eV and work of separation 0.74 J/m², with a bare work function of 4.51 eV for Cu₃Al and Cu–Te nearest across (its joined cell's furthest atom, of Te, moved 0.39 Å; less sure, for a negative barrier)"], "bonding": "shortest distance across 2.60 Å (Cu–Te, the film's atom first); contacts within 1.17 times their covalent radii and 0.7 Å of both atoms' shortest: Cu–Te 16.0 per nm² at 2.60–2.92 Å, Al–Te 1.6 per nm² at 3.01 Å", "structure": {"cell_A": [[4.243, 0.0, 0.0], [0.0, 14.699, 0.0], [0.0, 0.0, 60.48]], "symbols": "Te Sb Te Ge Te Ge Te Sb Te Te Sb Te Ge Te Ge Te Sb Te Te Sb Te Ge Te Ge Te Sb Te Te Sb Te Ge Te Ge Te Sb Te Te Sb Te Ge Te Ge Te Sb Te Te Sb Te Ge Te Ge Te Sb Te Te Sb Te Ge Te Ge Te Sb Te Te Sb Te Ge Te Ge Te Sb Te Cu Cu Cu Al Al Cu Cu Cu Cu Cu Cu Al Al Cu Cu Cu Cu Cu Cu Al Al Cu Cu Cu Cu Cu Cu Al Al Cu Cu Cu Cu Cu Cu Al Al Cu Cu Cu Cu Cu Cu Al Al Cu Cu Cu Cu Cu Cu Al Al Cu Cu Cu Cu Cu Cu Al Al Cu Cu Cu Cu Cu Cu Al Al Cu Cu Cu", "substrate_atoms": 72, "positions_from_the_learned_potential_A": [[2.12, 1.23, 7.45], [0.01, 0.0, 9.16], [0.0, 2.45, 11.18], [2.12, 1.22, 12.84], [0.0, 0.0, 14.55], [4.24, 2.45, 16.27], [2.12, 1.22, 17.93], [0.0, 0.0, 19.96], [4.24, 2.45, 21.66], [2.12, 1.22, 24.77], [0.0, 0.0, 26.48], [4.24, 2.45, 28.51], [2.12, 1.22, 30.17], [0.0, 0.0, 31.88], [4.24, 2.45, 33.6], [2.12, 1.26, 35.26], [4.24, 0.05, 37.24], [0.0, 2.31, 39.3], [0.0, 4.9, 7.45], [2.13, 3.68, 9.16], [2.12, 6.13, 11.18], [0.0, 4.9, 12.84], [2.12, 3.67, 14.55], [2.12, 6.12, 16.27], [0.0, 4.9, 17.93], [2.12, 3.67, 19.96], [2.12, 6.12, 21.66], [0.0, 4.9, 24.77], [2.12, 3.67, 26.48], [2.12, 6.12, 28.51], [0.0, 4.9, 30.17], [2.12, 3.67, 31.88], [2.12, 6.12, 33.6], [4.24, 4.88, 35.42], [2.13, 3.6, 37.25], [2.11, 6.16, 38.96], [2.12, 8.58, 7.45], [0.01, 7.35, 9.16], [0.0, 9.8, 11.18], [2.12, 8.57, 12.84], [0.0, 7.35, 14.55], [4.24, 9.8, 16.27], [2.12, 8.57, 17.93], [0.0, 7.35, 19.96], [4.24, 9.8, 21.66], [2.12, 8.57, 24.77], [0.0, 7.35, 26.48], [4.24, 9.8, 28.51], [2.12, 8.57, 30.17], [0.0, 7.35, 31.88], [4.24, 9.8, 33.6], [2.12, 8.58, 35.26], [4.24, 7.45, 37.31], [0.0, 9.9, 39.28], [0.0, 12.25, 7.45], [2.13, 11.03, 9.16], [2.12, 13.48, 11.18], [0.0, 12.25, 12.84], [2.12, 11.02, 14.55], [2.12, 13.47, 16.27], [0.0, 12.25, 17.93], [2.12, 11.02, 19.96], [2.12, 13.47, 21.66], [0.0, 12.25, 24.77], [2.12, 11.02, 26.48], [2.12, 13.47, 28.51], [0.0, 12.25, 30.17], [2.12, 11.02, 31.88], [2.12, 13.47, 33.6], [4.23, 12.22, 35.35], [2.13, 10.96, 37.2], [2.12, 13.48, 38.87], [0.04, 12.28, 53.03], [0.04, 9.82, 53.02], [2.16, 13.5, 52.38], [2.16, 11.05, 52.47], [0.04, 13.5, 50.85], [0.04, 11.05, 50.84], [2.16, 12.27, 50.1], [2.16, 9.83, 50.1], [0.04, 12.27, 48.65], [0.04, 9.83, 48.65], [2.16, 13.5, 47.86], [2.16, 11.05, 47.84], [0.04, 13.5, 46.43], [0.04, 11.05, 46.41], [2.16, 12.27, 45.61], [2.16, 9.83, 45.59], [0.04, 12.27, 44.19], [0.04, 9.84, 44.16], [2.16, 13.5, 43.43], [2.16, 11.05, 43.34], [0.04, 13.5, 41.94], [0.04, 11.06, 41.86], [2.16, 12.29, 41.21], [2.15, 9.82, 41.09], [0.04, 7.38, 53.03], [0.04, 4.92, 53.02], [2.16, 8.6, 52.38], [2.16, 6.15, 52.47], [0.04, 8.6, 50.85], [0.04, 6.15, 50.84], [2.16, 7.37, 50.1], [2.16, 4.93, 50.1], [0.04, 7.37, 48.65], [0.04, 4.93, 48.65], [2.16, 8.6, 47.86], [2.16, 6.15, 47.84], [0.04, 8.6, 46.43], [0.04, 6.15, 46.41], [2.16, 7.39, 45.62], [2.16, 4.92, 45.62], [0.04, 7.39, 44.21], [0.04, 4.92, 44.21], [2.16, 8.61, 43.37], [2.16, 6.15, 43.45], [0.04, 8.57, 41.94], [0.04, 6.16, 41.97], [2.16, 7.37, 41.25], [2.16, 4.94, 41.25], [0.04, 2.48, 53.03], [0.04, 0.02, 53.02], [2.16, 3.7, 52.38], [2.16, 1.25, 52.47], [0.04, 3.7, 50.85], [0.04, 1.25, 50.84], [2.16, 2.47, 50.1], [2.16, 0.03, 50.1], [0.04, 2.47, 48.65], [0.04, 0.03, 48.65], [2.16, 3.7, 47.86], [2.16, 1.25, 47.84], [0.04, 3.7, 46.43], [0.04, 1.25, 46.41], [2.16, 2.48, 45.59], [2.16, 0.03, 45.61], [0.04, 2.47, 44.16], [0.04, 0.03, 44.19], [2.16, 3.7, 43.37], [2.16, 1.26, 43.35], [0.03, 3.74, 41.94], [0.04, 1.24, 41.87], [2.15, 2.48, 41.09], [2.16, 0.02, 41.2]], "relaxed_positions_A": [[2.12, 1.23, 7.45], [0.01, 0.0, 9.16], [0.0, 2.45, 11.18], [2.12, 1.22, 12.84], [0.0, 0.0, 14.55], [4.24, 2.45, 16.27], [2.12, 1.22, 17.93], [0.0, 0.0, 19.96], [4.24, 2.45, 21.66], [2.12, 1.22, 24.77], [0.0, 0.0, 26.48], [4.24, 2.45, 28.51], [2.12, 1.22, 30.17], [0.0, 0.0, 31.88], [4.24, 2.45, 33.6], [2.12, 1.26, 35.22], [4.24, 0.08, 37.27], [0.01, 2.35, 39.28], [0.0, 4.9, 7.45], [2.13, 3.68, 9.16], [2.12, 6.13, 11.18], [0.0, 4.9, 12.84], [2.12, 3.67, 14.55], [2.12, 6.12, 16.27], [0.0, 4.9, 17.93], [2.12, 3.67, 19.96], [2.12, 6.12, 21.66], [0.0, 4.9, 24.77], [2.12, 3.67, 26.48], [2.12, 6.12, 28.51], [0.0, 4.9, 30.17], [2.12, 3.67, 31.88], [2.12, 6.12, 33.6], [4.24, 4.89, 35.32], [2.14, 3.62, 37.23], [2.12, 6.18, 38.97], [2.12, 8.58, 7.45], [0.01, 7.35, 9.16], [0.0, 9.8, 11.18], [2.12, 8.57, 12.84], [0.0, 7.35, 14.55], [4.24, 9.8, 16.27], [2.12, 8.57, 17.93], [0.0, 7.35, 19.96], [4.24, 9.8, 21.66], [2.12, 8.57, 24.77], [0.0, 7.35, 26.48], [4.24, 9.8, 28.51], [2.12, 8.57, 30.17], [0.0, 7.35, 31.88], [4.24, 9.8, 33.6], [2.12, 8.57, 35.19], [4.24, 7.49, 37.32], [0.01, 9.85, 39.28], [0.0, 12.25, 7.45], [2.13, 11.03, 9.16], [2.12, 13.48, 11.18], [0.0, 12.25, 12.84], [2.12, 11.02, 14.55], [2.12, 13.47, 16.27], [0.0, 12.25, 17.93], [2.12, 11.02, 19.96], [2.12, 13.47, 21.66], [0.0, 12.25, 24.77], [2.12, 11.02, 26.48], [2.12, 13.47, 28.51], [0.0, 12.25, 30.17], [2.12, 11.02, 31.88], [2.12, 13.47, 33.6], [4.24, 12.22, 35.32], [2.13, 10.95, 37.21], [2.13, 13.47, 38.9], [0.03, 12.27, 53.14], [0.03, 9.81, 53.14], [2.15, 13.49, 52.49], [2.15, 11.04, 52.58], [0.03, 13.49, 50.96], [0.03, 11.04, 50.95], [2.16, 12.26, 50.21], [2.16, 9.82, 50.21], [0.04, 12.26, 48.76], [0.03, 9.82, 48.76], [2.16, 13.49, 47.97], [2.16, 11.04, 47.95], [0.04, 13.49, 46.54], [0.04, 11.04, 46.52], [2.16, 12.26, 45.69], [2.16, 9.82, 45.68], [0.03, 12.26, 44.29], [0.04, 9.83, 44.25], [2.16, 13.49, 43.5], [2.16, 11.04, 43.4], [0.03, 13.49, 42.04], [0.04, 11.06, 41.94], [2.16, 12.27, 41.26], [2.15, 9.81, 41.14], [0.03, 7.37, 53.14], [0.03, 4.91, 53.14], [2.15, 8.59, 52.49], [2.15, 6.14, 52.58], [0.03, 8.59, 50.96], [0.03, 6.14, 50.95], [2.16, 7.36, 50.21], [2.16, 4.92, 50.21], [0.04, 7.36, 48.76], [0.03, 4.92, 48.76], [2.16, 8.59, 47.97], [2.16, 6.14, 47.95], [0.04, 8.59, 46.54], [0.04, 6.14, 46.52], [2.16, 7.38, 45.7], [2.16, 4.91, 45.7], [0.04, 7.37, 44.3], [0.04, 4.92, 44.3], [2.16, 8.6, 43.45], [2.16, 6.14, 43.49], [0.04, 8.57, 42.01], [0.03, 6.15, 42.04], [2.16, 7.37, 41.28], [2.16, 4.92, 41.28], [0.03, 2.47, 53.14], [0.03, 0.01, 53.14], [2.15, 3.69, 52.49], [2.15, 1.24, 52.58], [0.03, 3.69, 50.96], [0.03, 1.24, 50.95], [2.16, 2.46, 50.21], [2.16, 0.02, 50.21], [0.04, 2.46, 48.76], [0.03, 0.02, 48.76], [2.16, 3.69, 47.97], [2.16, 1.24, 47.95], [0.04, 3.69, 46.54], [0.04, 1.24, 46.52], [2.16, 2.47, 45.68], [2.16, 0.02, 45.69], [0.04, 2.46, 44.25], [0.04, 0.03, 44.29], [2.16, 3.68, 43.45], [2.16, 1.24, 43.4], [0.04, 3.72, 42.01], [0.04, 1.23, 41.93], [2.15, 2.47, 41.13], [2.16, 0.01, 41.24]], "largest_force_eV_per_A": 0.019}, "run_times": ["structure search with the learned potential PET-MAD and D3 (144 atoms): 158 s on 16 vCPUs (AMD EPYC).", "r²SCAN+rVV10 potentials and edges of a bulk crystal in our DFT code (9 atoms): 9 s on 16 vCPUs (AMD EPYC).", "HSE06 band edges of a bulk crystal in our DFT code (9 atoms): 17 s on 16 vCPUs (AMD EPYC).", "r²SCAN+rVV10 relaxation of a slab in our DFT code, 5 runs (72 to 144 atoms): 40 to 617 s each on 16 vCPUs (AMD EPYC, Intel Xeon).", "r²SCAN+rVV10 single point of a slab in our DFT code, 5 runs (72 to 144 atoms): 46 to 1,088 s each on 16 vCPUs (AMD EPYC, Intel Xeon)."]}